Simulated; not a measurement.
{"material": "I4/mmm La₂O₂Te(102) on P-3m1 La₂O₂Se(01-11)", "family": "junctions of semiconductors and insulators", "design": {"substrate": "La2O2Se", "film": "La2O2Te", "fit": 1}, "method": "One abrupt interface between two stoichiometric slabs in vacuum, at 0 K, with the film strained to the substrate. Indices are on the axes of each space group's standard setting. Each crystal was relaxed beforehand in r²SCAN+rVV10 in VASP. The learned potential PET-MAD ranked its faces and endings, and with D3 chose the arrangement, and but for magnetic metals and some other magnets set the film's thinning and inner displacements and each slab's far face, which DFT holds as they are. r²SCAN+rVV10 in our DFT code (PAW, 480 eV, dipole correction) relaxed up to 6 Å on each side of the interface, and the same atoms of each slab alone, for up to three pairs of endings. The values are those of the pair with the highest work of separation less the cost of its two cuts, which is the potential's less what the bare slabs gain in DFT. Band edges are those of the unstrained bulk crystals in HSE06, plus any spin–orbit shift from r²SCAN in VASP, lined up by the atoms' potentials in each slab's middle, and followed to the interface along any field there.", "check_against_measurements": {"summary": "The valence offsets were compared with published measurements on 103 pairs, whatever face was measured, and the conduction offsets on 40, many of them derived from measured gaps. They were 0.91 and 0.93 eV off (root mean square). Half of the valence offsets were within 0.38 eV, but 19 missed by over 1 eV, and the worst by 3.9 eV. Sorted afterwards, those with a face that is said to be made neutral by a partly filled plane, or with a warning of a field, did no better than predicting no change, and those with a gap of over 6 eV were about 1.2 eV off. The work and the dipole are unchecked. About a fifth of the library was added after this comparison: most of its magnets, ordered alloys and semimetals, every crystal of over 24 atoms, and those with Pr, Nd or a noble gas.", "properties": {"valence offset": {"bar": "missed, with a mean error in a change of 0.92 eV, against a bar of 0.35 and 1.76 for predicting no change", "least_change_taken_as_resolved": "0.95 eV"}, "conduction offset": {"bar": "missed, with a mean error in a change of 0.70 eV, against a bar of 0.35 and 1.42 for predicting no change", "least_change_taken_as_resolved": "0.95 eV"}}}, "known_limit": "Our DFT code often warns that a k-mesh, which is shifted off Γ, lacks the crystal's symmetry. For 107 bulk crystals with that warning, the HSE06 gaps were within 0.1 eV of VASP's. Its effect on the slabs is untested.", "warnings": ["Nothing tests how far the two crystals would react in time, or whether this interface could be grown. Other faces, endings or oxygen contents can give very different values."], "substrate": {"formula": "La2O2Se", "space_group": "P-3m1", "lattice_lengths_A": [4.074, 4.074, 7.153], "face": "(01-11)", "cells_in_the_ending": 1, "outer_planes_before_relaxing": "O, La₂Se at 0.9 Å, O at 1.8 Å", "on_the_relaxed_bare_face": "each element's outermost atom lies at a depth of 0.0 Å for O, 0.5 Å for Se and 0.5 Å for La", "hse06_gap_eV": 3.26, "r2scan_rvv10_gap_without_spin_orbit_coupling_eV": 2.71, "spin_orbit_coupling_included": true, "bare_ionisation_energy_eV": 5.08, "bare_electron_affinity_eV": 1.82}, "film": {"formula": "La2O2Te", "space_group": "I4/mmm", "lattice_lengths_A": [4.113, 4.113, 13.07], "face": "(102)", "cells_in_the_ending": 1, "outer_planes_before_relaxing": "La, O₂Te at 0.6 Å, La at 1.3 Å, La at 1.7 Å", "on_the_relaxed_bare_face": "each element's outermost atom lies at a depth of 0.0 Å for La, 0.4 Å for O and 0.5 Å for Te", "note": "The lattice lengths are the unstrained crystal's, and the bare levels the strained film's.", "hse06_gap_eV": 2.62, "r2scan_rvv10_gap_without_spin_orbit_coupling_eV": 2.46, "spin_orbit_coupling_included": true, "bare_ionisation_energy_eV": 3.76, "bare_electron_affinity_eV": 1.14}, "fit": "1 cell of La₂O₂Te(102) on 2 of La₂O₂Se(01-11), with [010] along [2-1-10], in 65.0 Å² and 115 atoms; the film is strained by +3.3% and −0.9% in the plane and −0.8% along its normal", "values": {"valence_offset_eV": 1.18, "conduction_offset_eV": 0.53, "work_of_separation_J_per_m2": 0.79, "shortest_distance_across_A": 2.45, "interface_dipole_eV": -0.14, "alignment": "staggered (type II), with the lower conduction edge in La₂O₂Se and the higher valence edge in La₂O₂Te"}, "standard_errors": {}, "definitions": {"valence_offset_eV": "The film's valence edge less the substrate's.", "conduction_offset_eV": "The film's conduction edge less the substrate's.", "work_of_separation_J_per_m2": "The energy to part the interface into two relaxed slabs, with the film still strained.", "shortest_distance_across_A": "The shortest distance between an atom of the substrate and one of the film.", "interface_dipole_eV": "How far joining raises the film's levels against the substrate's, from where a common vacuum level puts them."}, "search": ["the learned potential PET-MAD, with D3's dispersion, relaxed 32 placings, and has a work of separation of 0.82 J/m² for this one", "La₂O₂Se ends, before relaxing and in one cell of its face, in O, La₂Se at 0.9 Å, O at 1.8 Å", "La₂O₂Te ends, before relaxing and in one cell of its face, in La, O₂Te at 0.6 Å, La at 1.3 Å, La at 1.7 Å"], "other_endings": [], "bonding": "shortest distance across 2.45 Å (O–La, the film's atom first); contacts within 1.17 times their covalent radii and 0.7 Å of both atoms' shortest: O–La 3.1 per nm² at 2.45–2.87 Å, La–O 3.1 per nm² at 2.50–3.11 Å, La–Se 3.1 per nm² at 2.97–3.57 Å, Te–La 1.5 per nm² at 3.34 Å, La–La 1.5 per nm² at 3.36 Å", "structure": {"cell_A": [[4.074, 0.0, 0.0], [0.0, 15.951, 0.0], [0.0, 0.0, 50.4]], "symbols": "O La Se La O O La Se La O O La Se La O O La Se La O O La Se La O O La Se La O O La Se La O O La Se La O O La Se La O O La Se La O O La Se La O O La Se La O La O O Te La La O O Te La La O O Te La La O O Te La La O O Te La La O O Te La La O O Te La La O O Te La La O O Te La La O O Te La La O O Te La", "substrate_atoms": 60, "positions_from_the_learned_potential_A": [[4.07, 3.3, 6.71], [2.03, 2.24, 7.23], [2.03, 7.75, 7.19], [4.07, 5.4, 7.62], [2.04, 4.38, 8.39], [2.04, 1.72, 9.57], [4.07, 0.64, 10.33], [4.07, 6.25, 10.52], [2.04, 3.86, 10.69], [0.0, 2.79, 11.41], [4.07, 0.16, 12.74], [0.0, 7.05, 13.52], [2.04, 4.68, 13.66], [4.07, 2.31, 13.8], [2.04, 1.23, 14.58], [4.07, 6.58, 15.9], [2.04, 5.49, 16.68], [0.0, 3.12, 16.82], [2.04, 0.75, 16.97], [2.04, 7.64, 17.74], [2.0, 4.98, 19.01], [4.02, 3.91, 19.75], [2.01, 1.56, 20.07], [1.99, 7.18, 20.05], [4.02, 6.07, 20.76], [3.9, 3.43, 22.15], [1.88, 2.51, 23.03], [0.06, 0.23, 23.81], [3.83, 5.59, 23.07], [1.78, 4.72, 23.75], [2.03, 11.28, 6.71], [4.07, 10.21, 7.23], [4.07, 15.73, 7.19], [2.03, 13.38, 7.62], [4.07, 12.36, 8.39], [4.07, 9.69, 9.57], [2.03, 8.61, 10.33], [2.03, 14.23, 10.52], [4.07, 11.84, 10.69], [2.04, 10.76, 11.41], [2.04, 8.14, 12.74], [2.04, 15.03, 13.52], [0.0, 12.66, 13.66], [2.04, 10.29, 13.8], [0.0, 9.2, 14.58], [2.04, 14.55, 15.9], [0.0, 13.47, 16.68], [2.04, 11.1, 16.82], [4.07, 8.73, 16.97], [0.0, 15.62, 17.74], [0.05, 13.04, 19.11], [2.1, 11.97, 19.88], [0.03, 9.6, 19.99], [0.04, 15.17, 20.15], [2.1, 14.15, 20.98], [2.29, 11.51, 22.25], [0.18, 10.48, 23.01], [2.01, 8.06, 22.91], [2.37, 13.66, 23.43], [0.38, 12.59, 24.07], [1.01, 7.6, 43.69], [3.04, 0.95, 43.08], [3.05, 8.58, 43.32], [3.04, 4.94, 43.22], [1.0, 1.93, 42.54], [3.04, 14.77, 42.02], [1.01, 7.85, 41.48], [1.0, 15.81, 41.44], [1.0, 11.93, 41.5], [3.04, 8.94, 40.94], [1.0, 5.69, 40.38], [3.04, 14.76, 39.73], [3.04, 6.79, 39.77], [3.04, 2.78, 39.78], [1.0, 15.76, 39.03], [3.04, 12.57, 38.71], [1.0, 5.65, 38.05], [1.0, 13.64, 38.05], [1.01, 9.64, 38.05], [3.04, 6.67, 37.39], [1.0, 3.51, 36.98], [3.04, 12.49, 36.33], [3.04, 4.53, 36.32], [3.04, 0.54, 36.32], [1.0, 13.51, 35.66], [3.04, 10.35, 35.25], [1.0, 3.39, 34.6], [1.0, 11.38, 34.59], [1.01, 7.38, 34.59], [3.04, 4.4, 33.93], [1.0, 1.25, 33.52], [3.04, 10.23, 32.87], [3.04, 2.27, 32.86], [3.04, 14.22, 32.86], [1.0, 11.25, 32.21], [3.04, 8.09, 31.8], [1.0, 1.12, 31.15], [1.0, 9.11, 31.14], [1.01, 5.12, 31.14], [3.01, 2.15, 30.45], [0.89, 14.97, 30.02], [3.14, 8.01, 29.46], [2.92, 0.02, 29.36], [2.91, 12.04, 29.42], [1.09, 9.06, 28.83], [3.25, 5.78, 28.38], [0.75, 14.92, 27.61], [1.21, 6.86, 27.89], [1.01, 2.83, 27.62], [2.8, 0.02, 26.98], [0.59, 12.8, 26.52], [3.37, 6.06, 25.98], [2.62, 13.78, 25.88], [3.19, 9.79, 26.08], [1.36, 7.01, 25.63]], "relaxed_positions_A": [[4.07, 3.3, 6.71], [2.03, 2.24, 7.23], [2.03, 7.75, 7.19], [4.07, 5.4, 7.62], [2.04, 4.38, 8.39], [2.04, 1.72, 9.57], [4.07, 0.64, 10.33], [4.07, 6.25, 10.52], [2.04, 3.86, 10.69], [0.0, 2.79, 11.41], [4.07, 0.16, 12.74], [0.0, 7.05, 13.52], [2.04, 4.68, 13.66], [4.07, 2.31, 13.8], [2.04, 1.23, 14.58], [4.07, 6.58, 15.9], [2.04, 5.49, 16.68], [0.0, 3.12, 16.82], [2.04, 0.75, 16.97], [2.04, 7.64, 17.74], [2.0, 4.97, 19.01], [4.03, 3.89, 19.78], [2.01, 1.54, 20.05], [2.0, 7.15, 20.07], [4.02, 6.04, 20.79], [3.91, 3.36, 22.16], [1.9, 2.44, 23.03], [0.05, 0.16, 23.74], [3.84, 5.52, 23.14], [1.8, 4.63, 23.75], [2.03, 11.28, 6.71], [4.07, 10.21, 7.23], [4.07, 15.73, 7.19], [2.03, 13.38, 7.62], [4.07, 12.36, 8.39], [4.07, 9.69, 9.57], [2.03, 8.61, 10.33], [2.03, 14.23, 10.52], [4.07, 11.84, 10.69], [2.04, 10.76, 11.41], [2.04, 8.14, 12.74], [2.04, 15.03, 13.52], [0.0, 12.66, 13.66], [2.04, 10.29, 13.8], [0.0, 9.2, 14.58], [2.04, 14.55, 15.9], [0.0, 13.47, 16.68], [2.04, 11.1, 16.82], [4.07, 8.73, 16.97], [0.0, 15.62, 17.74], [0.05, 13.02, 19.1], [2.1, 11.94, 19.9], [0.04, 9.57, 19.99], [0.04, 15.14, 20.18], [2.09, 14.13, 20.97], [2.28, 11.47, 22.25], [0.17, 10.42, 23.04], [2.03, 8.01, 22.93], [2.34, 13.61, 23.47], [0.35, 12.54, 24.09], [0.99, 7.61, 43.75], [3.02, 0.97, 43.13], [3.03, 8.59, 43.37], [3.02, 4.95, 43.28], [0.98, 1.95, 42.59], [3.02, 14.78, 42.07], [0.99, 7.86, 41.53], [0.99, 15.82, 41.5], [0.98, 11.94, 41.55], [3.03, 8.95, 40.99], [0.99, 5.7, 40.44], [3.02, 14.77, 39.78], [3.02, 6.8, 39.82], [3.02, 2.79, 39.83], [0.98, 15.77, 39.09], [3.02, 12.58, 38.76], [0.99, 5.66, 38.11], [0.99, 13.65, 38.1], [0.99, 9.65, 38.1], [3.02, 6.68, 37.44], [0.99, 3.52, 37.03], [3.02, 12.51, 36.38], [3.02, 4.55, 36.37], [3.02, 0.55, 36.37], [0.99, 13.52, 35.72], [3.02, 10.37, 35.3], [0.99, 3.4, 34.65], [0.99, 11.39, 34.64], [0.99, 7.39, 34.64], [3.02, 4.42, 33.99], [0.99, 1.26, 33.58], [3.02, 10.24, 32.93], [3.02, 2.28, 32.92], [3.02, 14.24, 32.92], [0.99, 11.26, 32.26], [3.02, 8.1, 31.85], [0.99, 1.14, 31.2], [0.99, 9.13, 31.19], [0.99, 5.13, 31.19], [2.99, 2.17, 30.5], [0.86, 14.97, 30.08], [3.13, 7.98, 29.5], [2.9, 0.02, 29.41], [2.86, 12.04, 29.44], [1.08, 9.04, 28.88], [3.25, 5.75, 28.41], [0.73, 14.91, 27.65], [1.2, 6.83, 27.92], [0.97, 2.82, 27.66], [2.79, 0.01, 27.04], [0.56, 12.79, 26.57], [3.38, 6.07, 25.92], [2.59, 13.77, 25.9], [3.17, 9.8, 26.13], [1.37, 7.04, 25.66]], "largest_force_eV_per_A": 0.047}, "run_times": ["structure search with the learned potential PET-MAD and D3 (115 atoms): 247 s on 16 vCPUs (AMD EPYC).", "r²SCAN+rVV10 potentials and edges of a bulk crystal in our DFT code, 2 runs (5 atoms): 5 to 6 s each on 16 vCPUs (AMD EPYC).", "HSE06 band edges of a bulk crystal in our DFT code, 2 runs (5 atoms): 7 to 17 s each on 16 vCPUs (AMD EPYC, Intel Xeon).", "r²SCAN+rVV10 relaxation of a slab in our DFT code, 3 runs (55 to 115 atoms): 80 to 595 s each on 16 vCPUs (AMD EPYC).", "r²SCAN+rVV10 single point of a slab in our DFT code, 3 runs (55 to 115 atoms): 48 to 167 s each on 16 vCPUs (AMD EPYC)."]}